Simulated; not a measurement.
{"material": "Ibam Ba₂ZnAs₂(010) on R-3m AgInO₂(01-12)", "family": "junctions of semiconductors and insulators", "design": {"substrate": "AgInO2", "film": "Ba2ZnAs2", "fit": 1}, "method": "One abrupt interface between two stoichiometric slabs in vacuum, at 0 K, with the film strained to the substrate. Indices are on the axes of each space group's standard setting. Each crystal was relaxed beforehand in r²SCAN+rVV10 in VASP. The learned potential PET-MAD ranked its faces and endings, and with D3 chose the arrangement, and but for magnetic metals and some other magnets set the film's thinning and inner displacements and each slab's far face, which DFT holds as they are. r²SCAN+rVV10 in our DFT code (PAW, 480 eV, dipole correction) relaxed up to 6 Å on each side of the interface, and the same atoms of each slab alone, for up to three pairs of endings. The values are those of the pair with the highest work of separation less the cost of its two cuts, which is the potential's less what the bare slabs gain in DFT. Band edges are those of the unstrained bulk crystals in HSE06, plus any spin–orbit shift from r²SCAN in VASP, lined up by the atoms' potentials in each slab's middle, and followed to the interface along any field there.", "check_against_measurements": {"summary": "The valence offsets were compared with published measurements on 103 pairs, whatever face was measured, and the conduction offsets on 40, many of them derived from measured gaps. They were 0.91 and 0.93 eV off (root mean square). Half of the valence offsets were within 0.38 eV, but 19 missed by over 1 eV, and the worst by 3.9 eV. Sorted afterwards, those with a face that is said to be made neutral by a partly filled plane, or with a warning of a field, did no better than predicting no change, and those with a gap of over 6 eV were about 1.2 eV off. The work and the dipole are unchecked. About a fifth of the library was added after this comparison: most of its magnets, ordered alloys and semimetals, every crystal of over 24 atoms, and those with Pr, Nd or a noble gas.", "properties": {"valence offset": {"bar": "missed, with a mean error in a change of 0.92 eV, against a bar of 0.35 and 1.76 for predicting no change", "least_change_taken_as_resolved": "0.95 eV"}, "conduction offset": {"bar": "missed, with a mean error in a change of 0.70 eV, against a bar of 0.35 and 1.42 for predicting no change", "least_change_taken_as_resolved": "0.95 eV"}}}, "known_limit": "Our DFT code often warns that a k-mesh, which is shifted off Γ, lacks the crystal's symmetry. For 107 bulk crystals with that warning, the HSE06 gaps were within 0.1 eV of VASP's. Its effect on the slabs is untested.", "warnings": ["Nothing tests how far the two crystals would react in time, or whether this interface could be grown. Other faces, endings or oxygen contents can give very different values."], "caution": "Some of these results are doubtful; see the notes after them.", "substrate": {"formula": "AgInO2", "space_group": "R-3m", "lattice_lengths_A": [3.275, 3.275, 18.912], "face": "(01-12)", "cells_in_the_ending": 1, "outer_planes_before_relaxing": "O, AgIn at 0.6 Å, O at 1.2 Å, O at 2.7 Å", "on_the_relaxed_bare_face": "each element's outermost atom lies at a depth of 0.0 Å for O, 0.6 Å for In and 0.7 Å for Ag", "hse06_gap_eV": 1.62, "r2scan_rvv10_gap_without_spin_orbit_coupling_eV": 0.7, "spin_orbit_coupling_included": true, "bare_ionisation_energy_eV": 6.28, "bare_electron_affinity_eV": 4.67}, "film": {"formula": "Ba2ZnAs2", "space_group": "Ibam", "lattice_lengths_A": [6.881, 13.437, 6.543], "face": "(010)", "cells_in_the_ending": 1, "outer_planes_before_relaxing": "Ba₂, As₂ at 0.4 Å, Zn₂ at 1.9 Å", "on_the_relaxed_bare_face": "each element's outermost atom lies at a depth of 0.0 Å for Ba, 0.5 Å for As and 1.9 Å for Zn", "note": "The lattice lengths are the unstrained crystal's, and the bare levels the strained film's.", "hse06_gap_eV": 1.12, "r2scan_rvv10_gap_without_spin_orbit_coupling_eV": 0.87, "spin_orbit_coupling_included": true, "bare_ionisation_energy_eV": 2.79, "bare_electron_affinity_eV": 1.68}, "fit": "1 cell of Ba₂ZnAs₂(010) on 2 of AgInO₂(01-12), with [001] along [2-1-10], in 43.1 Å² and 112 atoms; the film is strained by +0.1% and −4.3% in the plane and +1.8% along its normal", "values": {"valence_offset_eV": 1.37, "conduction_offset_eV": 0.87, "work_of_separation_J_per_m2": 1.15, "shortest_distance_across_A": 2.68, "interface_dipole_eV": -2.11, "alignment": "staggered (type II), with the lower conduction edge in AgInO₂ and the higher valence edge in Ba₂ZnAs₂"}, "standard_errors": {"valence_offset_eV": 0.2, "conduction_offset_eV": 0.2, "interface_dipole_eV": 0.2}, "definitions": {"valence_offset_eV": "The film's valence edge less the substrate's.", "conduction_offset_eV": "The film's conduction edge less the substrate's.", "work_of_separation_J_per_m2": "The energy to part the interface into two relaxed slabs, with the film still strained.", "shortest_distance_across_A": "The shortest distance between an atom of the substrate and one of the film.", "interface_dipole_eV": "How far joining raises the film's levels against the substrate's, from where a common vacuum level puts them.", "standard_errors": "Rough allowances for tied endings, a field in a slab, charge in r²SCAN's bands or a semimetal's gap on the k-mesh. They aren't statistical, and leave out the method's own error."}, "search": ["the learned potential PET-MAD, with D3's dispersion, relaxed 32 placings, and has a work of separation of 1.11 J/m² for this one", "AgInO₂ ends, before relaxing and in one cell of its face, in O, AgIn at 0.6 Å, O at 1.2 Å, O at 2.7 Å", "Ba₂ZnAs₂ ends, before relaxing and in one cell of its face, in Ba₂, As₂ at 0.4 Å, Zn₂ at 1.9 Å"], "other_endings": [], "bonding": "shortest distance across 2.68 Å (Ba–O, the film's atom first); contacts within 1.17 times their covalent radii and 0.7 Å of both atoms' shortest: Ba–O 9.3 per nm² at 2.68–3.17 Å, As–In 4.6 per nm² at 2.82–2.93 Å, Ba–Ag 4.6 per nm² at 3.18–3.19 Å, Ba–In 2.3 per nm² at 3.21 Å", "structure": {"cell_A": [[6.551, 0.0, 0.0], [0.0, 6.582, 0.0], [0.0, 0.0, 64.0]], "symbols": "O Ag In O O Ag In O O Ag In O O Ag In O O Ag In O O Ag In O O Ag In O O Ag In O O Ag In O O Ag In O O Ag In O O Ag In O O Ag In O O Ag In O O Ag In O O Ag In O O Ag In O O Ag In O Ba Ba As As Zn Zn As As Ba Ba Ba Ba As As Zn Zn As As Ba Ba Ba Ba As As Zn Zn As As Ba Ba Ba Ba As As Zn Zn As As Ba Ba", "substrate_atoms": 72, "positions_from_the_learned_potential_A": [[6.55, 2.05, 7.55], [0.0, 0.08, 8.24], [1.64, 3.17, 8.19], [6.55, 4.59, 8.65], [1.64, 2.88, 10.32], [1.64, 0.89, 10.91], [0.0, 4.2, 10.82], [1.64, 5.47, 11.44], [0.0, 3.68, 12.95], [0.0, 1.69, 13.55], [1.64, 4.98, 13.55], [0.0, 6.29, 14.14], [1.64, 4.49, 15.67], [1.64, 2.51, 16.26], [0.0, 5.8, 16.26], [1.64, 0.52, 16.86], [0.0, 5.31, 18.39], [0.0, 3.32, 18.98], [1.64, 0.03, 18.98], [0.0, 1.33, 19.58], [1.64, 6.12, 21.1], [1.64, 4.14, 21.7], [0.0, 0.85, 21.7], [1.64, 2.15, 22.29], [0.0, 0.36, 23.82], [0.0, 4.95, 24.42], [1.64, 1.66, 24.42], [0.0, 2.96, 25.01], [1.64, 1.13, 26.53], [1.64, 5.64, 26.89], [6.53, 2.46, 27.13], [1.63, 3.7, 27.72], [6.46, 1.91, 29.24], [0.2, 6.37, 29.25], [1.63, 3.06, 29.85], [0.12, 4.57, 30.39], [3.27, 2.05, 7.55], [3.28, 0.08, 8.24], [4.91, 3.17, 8.19], [3.28, 4.59, 8.65], [4.91, 2.88, 10.32], [4.92, 0.89, 10.91], [3.28, 4.2, 10.82], [4.91, 5.47, 11.44], [3.28, 3.68, 12.95], [3.28, 1.69, 13.55], [4.91, 4.98, 13.55], [3.28, 6.29, 14.14], [4.91, 4.49, 15.67], [4.91, 2.51, 16.26], [3.28, 5.8, 16.26], [4.91, 0.52, 16.86], [3.28, 5.31, 18.39], [3.28, 3.32, 18.98], [4.91, 0.03, 18.98], [3.28, 1.33, 19.58], [4.91, 6.12, 21.1], [4.91, 4.14, 21.7], [3.28, 0.85, 21.7], [4.91, 2.15, 22.29], [3.28, 0.36, 23.82], [3.28, 4.95, 24.42], [4.91, 1.66, 24.42], [3.28, 2.96, 25.01], [4.91, 1.15, 26.52], [4.91, 5.71, 27.03], [3.29, 2.46, 27.13], [4.91, 3.77, 27.78], [3.36, 1.92, 29.24], [3.06, 6.38, 29.27], [4.91, 3.36, 29.98], [3.15, 4.57, 30.39], [4.89, 3.56, 56.45], [1.62, 0.79, 56.45], [1.62, 4.11, 55.95], [4.89, 0.24, 55.95], [6.53, 5.46, 54.5], [3.26, 5.46, 54.5], [1.62, 0.22, 53.09], [4.9, 4.12, 53.09], [4.89, 0.88, 52.59], [1.62, 3.46, 52.59], [1.62, 0.17, 49.65], [4.9, 4.17, 49.65], [4.9, 0.86, 49.21], [1.62, 3.47, 49.2], [3.26, 2.17, 47.73], [6.53, 2.17, 47.73], [4.89, 3.47, 46.26], [1.62, 0.86, 46.26], [1.62, 4.17, 45.81], [4.9, 0.17, 45.81], [4.9, 3.46, 42.82], [1.62, 0.88, 42.81], [1.62, 4.15, 42.37], [4.9, 0.18, 42.37], [6.54, 5.46, 40.9], [3.26, 5.46, 40.89], [1.62, 0.18, 39.42], [4.9, 4.15, 39.42], [4.9, 0.88, 38.97], [1.62, 3.46, 38.97], [1.63, 0.17, 36.12], [4.91, 4.04, 35.97], [4.91, 0.67, 35.33], [1.63, 3.39, 35.66], [3.22, 2.12, 33.96], [0.06, 2.13, 33.96], [4.91, 3.47, 32.77], [1.64, 1.34, 32.21], [1.65, 4.75, 32.58], [4.92, 0.13, 31.87]], "relaxed_positions_A": [[6.55, 2.05, 7.55], [0.0, 0.08, 8.24], [1.64, 3.17, 8.19], [6.55, 4.59, 8.65], [1.64, 2.88, 10.32], [1.64, 0.89, 10.91], [0.0, 4.2, 10.82], [1.64, 5.47, 11.44], [0.0, 3.68, 12.95], [0.0, 1.69, 13.55], [1.64, 4.98, 13.55], [0.0, 6.29, 14.14], [1.64, 4.49, 15.67], [1.64, 2.51, 16.26], [0.0, 5.8, 16.26], [1.64, 0.52, 16.86], [0.0, 5.31, 18.39], [0.0, 3.32, 18.98], [1.64, 0.03, 18.98], [0.0, 1.33, 19.58], [1.64, 6.12, 21.1], [1.64, 4.14, 21.7], [0.0, 0.85, 21.7], [1.64, 2.15, 22.29], [0.0, 0.36, 23.82], [0.0, 4.95, 24.42], [1.64, 1.66, 24.42], [0.0, 2.96, 25.01], [1.64, 1.13, 26.52], [1.64, 5.65, 26.92], [6.53, 2.46, 27.13], [1.64, 3.7, 27.72], [6.46, 1.9, 29.23], [0.2, 6.37, 29.29], [1.63, 3.05, 29.85], [0.12, 4.56, 30.38], [3.27, 2.05, 7.55], [3.28, 0.08, 8.24], [4.91, 3.17, 8.19], [3.28, 4.59, 8.65], [4.91, 2.88, 10.32], [4.92, 0.89, 10.91], [3.28, 4.2, 10.82], [4.91, 5.47, 11.44], [3.28, 3.68, 12.95], [3.28, 1.69, 13.55], [4.91, 4.98, 13.55], [3.28, 6.29, 14.14], [4.91, 4.49, 15.67], [4.91, 2.51, 16.26], [3.28, 5.8, 16.26], [4.91, 0.52, 16.86], [3.28, 5.31, 18.39], [3.28, 3.32, 18.98], [4.91, 0.03, 18.98], [3.28, 1.33, 19.58], [4.91, 6.12, 21.1], [4.91, 4.14, 21.7], [3.28, 0.85, 21.7], [4.91, 2.15, 22.29], [3.28, 0.36, 23.82], [3.28, 4.95, 24.42], [4.91, 1.66, 24.42], [3.28, 2.96, 25.01], [4.91, 1.15, 26.51], [4.91, 5.72, 27.05], [3.29, 2.46, 27.13], [4.91, 3.77, 27.77], [3.36, 1.9, 29.23], [3.07, 6.38, 29.3], [4.91, 3.36, 29.97], [3.15, 4.56, 30.38], [4.9, 3.57, 56.48], [1.63, 0.8, 56.49], [1.62, 4.12, 55.99], [4.9, 0.25, 55.99], [6.54, 5.48, 54.53], [3.26, 5.47, 54.53], [1.62, 0.23, 53.12], [4.9, 4.13, 53.12], [4.9, 0.89, 52.63], [1.62, 3.47, 52.63], [1.63, 0.18, 49.69], [4.9, 4.18, 49.69], [4.91, 0.87, 49.24], [1.63, 3.48, 49.24], [3.27, 2.18, 47.77], [6.54, 2.18, 47.77], [4.9, 3.48, 46.29], [1.63, 0.87, 46.29], [1.63, 4.18, 45.84], [4.9, 0.18, 45.84], [4.9, 3.47, 42.85], [1.63, 0.89, 42.85], [1.63, 4.16, 42.4], [4.9, 0.19, 42.4], [6.54, 5.47, 40.93], [3.26, 5.47, 40.93], [1.63, 0.19, 39.46], [4.9, 4.16, 39.46], [4.9, 0.89, 39.01], [1.63, 3.47, 39.01], [1.63, 0.2, 36.12], [4.91, 4.04, 35.99], [4.91, 0.68, 35.36], [1.64, 3.43, 35.67], [3.22, 2.14, 33.97], [0.05, 2.14, 33.97], [4.91, 3.5, 32.78], [1.64, 1.33, 32.22], [1.64, 4.74, 32.59], [4.92, 0.14, 31.87]], "largest_force_eV_per_A": 0.028}, "notes_on_the_results": {"warnings": ["The slab of AgInO₂ carries a field, by which its levels are put 0.13 eV lower at the interface than in its middle. The values are less sure for that.", "In r²SCAN's narrower gaps the two crystals' bands overlap, so charge that passes between them may make the offsets too small."]}, "run_times": ["structure search with the learned potential PET-MAD and D3 (112 atoms): 154 s on 16 vCPUs (Intel Xeon).", "r²SCAN+rVV10 potentials and edges of a bulk crystal in our DFT code, 2 runs (4 to 10 atoms): 7 to 11 s each on 16 vCPUs (AMD EPYC, Intel Xeon).", "HSE06 band edges of a bulk crystal in our DFT code, 2 runs (4 to 10 atoms): 6 to 13 s each on 16 vCPUs (AMD EPYC).", "r²SCAN+rVV10 relaxation of a slab in our DFT code, 3 runs (40 to 112 atoms): 88 to 490 s each on 16 vCPUs (Intel Xeon).", "r²SCAN+rVV10 single point of a slab in our DFT code, 3 runs (40 to 112 atoms): 113 to 191 s each on 16 vCPUs (Intel Xeon)."]}